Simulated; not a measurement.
{"formula": "Y2CP", "space_group": "P1", "property": "electric field gradients and quadrupole couplings", "method": {"name": "r²SCAN", "program": "dft", "known_error": "In our tests on 74 crystals, 83 quadrupole couplings of various elements lay typically 10% from the measured ones, and within 25% four times in five, though small ones can be far off."}, "notes": ["The gradients are for atoms at rest. Vzz is the tensor's principal value of largest size. A site's number counts its element's sites in the structure's order."], "caution": "Some of these results are doubtful; see the notes after them.", "structure": {"cell": {"a": 8.425, "b": 8.39, "c": 8.582, "alpha": 90.07, "beta": 89.93, "gamma": 90.24}, "sites": [["Y", "1a", 0, 0, 0], ["Y", "1a", 0.0104, 0.098, 0.4317], ["Y", "1a", 0.1283, 0.3316, 0.7684], ["Y", "1a", 0.1432, 0.7499, 0.6785], ["Y", "1a", 0.2154, 0.3536, 0.1402], ["Y", "1a", 0.2374, 0.7288, 0.249], ["Y", "1a", 0.3694, 0.9872, 0.911], ["Y", "1a", 0.3855, 0.0788, 0.5415], ["Y", "1a", 0.4658, 0.6196, 0.9151], ["Y", "1a", 0.4998, 0.511, 0.5393], ["Y", "1a", 0.6116, 0.8545, 0.2869], ["Y", "1a", 0.6503, 0.2383, 0.1407], ["Y", "1a", 0.7327, 0.854, 0.6589], ["Y", "1a", 0.7627, 0.2317, 0.7704], ["Y", "1a", 0.8794, 0.4742, 0.3949], ["Y", "1a", 0.8979, 0.5943, 0.021], ["C", "1a", 0.1485, 0.0426, 0.6907], ["C", "1a", 0.1803, 0.7576, 0.9652], ["C", "1a", 0.1824, 0.5889, 0.9847], ["C", "1a", 0.4402, 0.7739, 0.6779], ["C", "1a", 0.4717, 0.7979, 0.5176], ["C", "1a", 0.9272, 0.2864, 0.0075], ["C", "1a", 0.9276, 0.3269, 0.1658], ["C", "1a", 0.981, 0.0462, 0.7102], ["P", "1a", 0.1944, 0.4278, 0.4651], ["P", "1a", 0.3092, 0.0518, 0.2252], ["P", "1a", 0.4488, 0.3003, 0.8386], ["P", "1a", 0.5593, 0.5416, 0.2144], ["P", "1a", 0.6875, 0.1737, 0.4579], ["P", "1a", 0.6858, 0.9244, 0.9754], ["P", "1a", 0.826, 0.5506, 0.7088], ["P", "1a", 0.9326, 0.7974, 0.3359]], "relaxed_in": "r²SCAN", "starting_structure": "a guess, made by putting other elements into another crystal's structure, and relaxing or resizing it with learned potentials"}, "values": {"sites": {"Y1": {"Vzz_1e21_V_per_m2": -10.5, "asymmetry": 0.5}, "Y2": {"Vzz_1e21_V_per_m2": 4.21, "asymmetry": 0.63}, "Y3": {"Vzz_1e21_V_per_m2": 4.22, "asymmetry": 0.89}, "Y4": {"Vzz_1e21_V_per_m2": -5.32, "asymmetry": 0.6}, "Y5": {"Vzz_1e21_V_per_m2": -9.98, "asymmetry": 0.73}, "Y6": {"Vzz_1e21_V_per_m2": 3.0, "asymmetry": 0.26}, "Y7": {"Vzz_1e21_V_per_m2": -5.46, "asymmetry": 0.82}, "Y8": {"Vzz_1e21_V_per_m2": -12.4, "asymmetry": 0.6}, "Y9": {"Vzz_1e21_V_per_m2": -9.73, "asymmetry": 0.56}, "Y10": {"Vzz_1e21_V_per_m2": 3.53, "asymmetry": 0.77}, "Y11": {"Vzz_1e21_V_per_m2": -10.5, "asymmetry": 0.19}, "Y12": {"Vzz_1e21_V_per_m2": -4.17, "asymmetry": 0.83}, "Y13": {"Vzz_1e21_V_per_m2": -7.55, "asymmetry": 0.49}, "Y14": {"Vzz_1e21_V_per_m2": 8.75, "asymmetry": 0.36}, "Y15": {"Vzz_1e21_V_per_m2": -10.5, "asymmetry": 0.23}, "Y16": {"Vzz_1e21_V_per_m2": -3.35, "asymmetry": 0.47}, "C1": {"Vzz_1e21_V_per_m2": -1.94, "asymmetry": 0.67, "Vzz_axis": "towards a neighbouring C"}, "C2": {"Vzz_1e21_V_per_m2": -1.87, "asymmetry": 0.77, "Vzz_axis": "towards a neighbouring C"}, "C3": {"Vzz_1e21_V_per_m2": 2.08, "asymmetry": 0.75, "Vzz_axis": "at 85° to its shortest bond (to C)"}, "C4": {"Vzz_1e21_V_per_m2": -2.16, "asymmetry": 0.54, "Vzz_axis": "towards a neighbouring C"}, "C5": {"Vzz_1e21_V_per_m2": -2.35, "asymmetry": 0.99}, "C6": {"Vzz_1e21_V_per_m2": -2.53, "asymmetry": 0.27, "Vzz_axis": "towards a neighbouring C"}, "C7": {"Vzz_1e21_V_per_m2": 2.68, "asymmetry": 0.87, "Vzz_axis": "at 87° to its shortest bond (to C)"}, "C8": {"Vzz_1e21_V_per_m2": 1.95, "asymmetry": 0.95, "Vzz_axis": "at 87° to its shortest bond (to C)"}, "P1": {"Vzz_1e21_V_per_m2": 4.01, "asymmetry": 0.55}, "P2": {"Vzz_1e21_V_per_m2": 3.78, "asymmetry": 0.34}, "P3": {"Vzz_1e21_V_per_m2": 3.45, "asymmetry": 0.09}, "P4": {"Vzz_1e21_V_per_m2": 4.37, "asymmetry": 0.49}, "P5": {"Vzz_1e21_V_per_m2": 3.61, "asymmetry": 0.29}, "P6": {"Vzz_1e21_V_per_m2": 3.55, "asymmetry": 0.24}, "P7": {"Vzz_1e21_V_per_m2": 4.04, "asymmetry": 0.25}, "P8": {"Vzz_1e21_V_per_m2": 4.5, "asymmetry": 0.09}}}, "ground_state": {"method": "r²SCAN", "program": "dft", "energy_above_hull_meV_per_atom": 74, "magnetic_order": "none"}, "notes_on_the_results": {"notes": ["By Löwdin's projections, C5's p orbital along the axis of Vzz holds 1.14 electrons, and the two across it 1.08 each on average; C6's p orbital along the axis of Vzz holds 1.14 electrons, and the two across it 1.08 each on average; C7's p orbital along the axis of Vzz holds 1.03 electrons, and the two across it 1.13 each on average. These counts move charge from anions to cations, so they compare only between sites with like neighbours, and to about 0.03 electron. In our tests an imbalance of under 0.2 electron followed the gradient poorly.", "At Y1, Y2, Y3, Y4, Y5, Y6, Y7, Y8, Y9, Y10, Y11, Y12, Y13, Y14, Y15, Y16, P1, P2, P3, P4, P5, P6, P7 and P8, a coarser mesh of k-points may change the gradient by up to a quarter, or by 0.04 × 10²¹ V/m² where it is small.", "Where the asymmetry is near 1, Vzz's sign and axis say little."]}, "run_times": {"this_property": ["r²SCAN single point with electric field gradients, 2 runs (32 atoms): 43 s (180 k-points) and 65 s (96 k-points) on 16 vCPUs.", "r²SCAN single point (32 atoms, 144 k-points): 86 s on 16 vCPUs (AMD EPYC).", "Together these used 52 vCPU-minutes."]}}